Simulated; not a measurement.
{"material": "Pbcn AlTaO₄(010) on P4₂/mnm MgSb₂O₆(100)", "family": "junctions of semiconductors and insulators", "design": {"substrate": "MgSb2O6", "film": "AlTaO4", "fit": 1}, "method": "One abrupt interface between two stoichiometric slabs in vacuum, at 0 K, with the film strained to the substrate. Indices are on the axes of each space group's standard setting. Each crystal was relaxed beforehand in r²SCAN+rVV10 in VASP. The learned potential PET-MAD ranked its faces and endings, and with D3 chose the arrangement, and but for magnetic metals and some other magnets set the film's thinning and inner displacements and each slab's far face, which DFT holds as they are. r²SCAN+rVV10 in our DFT code (PAW, 480 eV, dipole correction) relaxed up to 6 Å on each side of the interface, and the same atoms of each slab alone, for up to three pairs of endings. The values are those of the pair with the highest work of separation less the cost of its two cuts, which is the potential's less what the bare slabs gain in DFT. Band edges are those of the unstrained bulk crystals in HSE06, plus any spin–orbit shift from r²SCAN in VASP, lined up by the atoms' potentials in each slab's middle, and followed to the interface along any field there.", "check_against_measurements": {"summary": "The valence offsets were compared with published measurements on 103 pairs, whatever face was measured, and the conduction offsets on 40, many of them derived from measured gaps. They were 0.91 and 0.93 eV off (root mean square). Half of the valence offsets were within 0.38 eV, but 19 missed by over 1 eV, and the worst by 3.9 eV. Sorted afterwards, those with a face that is said to be made neutral by a partly filled plane, or with a warning of a field, did no better than predicting no change, and those with a gap of over 6 eV were about 1.2 eV off. The work and the dipole are unchecked. About a fifth of the library was added after this comparison: most of its magnets, ordered alloys and semimetals, every crystal of over 24 atoms, and those with Pr, Nd or a noble gas.", "properties": {"valence offset": {"bar": "missed, with a mean error in a change of 0.92 eV, against a bar of 0.35 and 1.76 for predicting no change", "least_change_taken_as_resolved": "0.95 eV"}, "conduction offset": {"bar": "missed, with a mean error in a change of 0.70 eV, against a bar of 0.35 and 1.42 for predicting no change", "least_change_taken_as_resolved": "0.95 eV"}}}, "warnings": ["Nothing tests how far the two crystals would react in time, or whether this interface could be grown. Other faces, endings or oxygen contents can give very different values."], "substrate": {"formula": "MgSb2O6", "space_group": "P4_2/mnm", "lattice_lengths_A": [4.65, 4.65, 9.254], "face": "(100)", "cells_in_the_ending": 1, "outer_planes_before_relaxing": "O₃, MgSb₂ at 0.9 Å, O₃ at 1.8 Å, O₃ at 2.3 Å", "on_the_relaxed_bare_face": "each element's outermost atom lies at a depth of 0.0 Å for O, 1.0 Å for Mg and 1.1 Å for Sb", "hse06_gap_eV": 3.27, "r2scan_rvv10_gap_without_spin_orbit_coupling_eV": 2.16, "spin_orbit_coupling_included": true, "bare_ionisation_energy_eV": 9.53, "bare_electron_affinity_eV": 6.26}, "film": {"formula": "AlTaO4", "space_group": "Pbcn", "lattice_lengths_A": [4.462, 11.259, 4.749], "face": "(010)", "cells_in_the_ending": 1, "outer_planes_before_relaxing": "AlO₂, TaO₂ at 1.4 Å, TaO₂ at 2.9 Å", "on_the_relaxed_bare_face": "each element's outermost atom lies at a depth of 0.0 Å for O, 0.4 Å for Al and 1.2 Å for Ta", "note": "The lattice lengths are the unstrained crystal's, and the bare levels the strained film's.", "hse06_gap_eV": 4.98, "r2scan_rvv10_gap_without_spin_orbit_coupling_eV": 3.94, "spin_orbit_coupling_included": true, "bare_ionisation_energy_eV": 7.77, "bare_electron_affinity_eV": 2.78}, "fit": "2 cells of AlTaO₄(010) on 1 of MgSb₂O₆(100), with [001] along [010], in 43.0 Å² and 168 atoms; the film is strained by +3.7% and −2.1% in the plane and −0.5% along its normal", "values": {"valence_offset_eV": 0.82, "conduction_offset_eV": 2.53, "work_of_separation_J_per_m2": 1.31, "shortest_distance_across_A": 1.81, "interface_dipole_eV": -0.95, "alignment": "staggered (type II), with the lower conduction edge in MgSb₂O₆ and the higher valence edge in AlTaO₄"}, "standard_errors": {}, "definitions": {"valence_offset_eV": "The film's valence edge less the substrate's.", "conduction_offset_eV": "The film's conduction edge less the substrate's.", "work_of_separation_J_per_m2": "The energy to part the interface into two relaxed slabs, with the film still strained.", "shortest_distance_across_A": "The shortest distance between an atom of the substrate and one of the film.", "interface_dipole_eV": "How far joining raises the film's levels against the substrate's, from where a common vacuum level puts them."}, "search": ["the learned potential PET-MAD, with D3's dispersion, relaxed 32 placings, and has a work of separation of 1.33 J/m² for this one", "MgSb₂O₆ ends, before relaxing and in one cell of its face, in O₃, MgSb₂ at 0.9 Å, O₃ at 1.8 Å, O₃ at 2.3 Å", "AlTaO₄ ends, before relaxing and in one cell of its face, in AlO₂, TaO₂ at 1.4 Å, TaO₂ at 2.9 Å"], "other_endings": [], "bonding": "shortest distance across 1.81 Å (Al–O, the film's atom first); contacts within 1.17 times their covalent radii and 0.7 Å of both atoms' shortest: Al–O 4.6 per nm² at 1.81–1.83 Å, O–Mg 2.3 per nm² at 2.17 Å, O–Sb 2.3 per nm² at 2.19 Å", "structure": {"cell_A": [[4.65, 0.0, 0.0], [0.0, 9.254, 0.0], [0.0, 0.0, 56.0]], "symbols": "O O O Mg Sb Sb O O O O O O Mg Sb Sb O O O O O O Mg Sb Sb O O O O O O Mg Sb Sb O O O O O O Mg Sb Sb O O O O O O Mg Sb Sb O O O O O O Mg Sb Sb O O O O O O Mg Sb Sb O O O O O Al Ta O O O O Ta Al O O O O Al Ta O O O O Ta Al O O O O Al Ta O O O O Ta Al O O O O Al Ta O O O O Ta Al O O O O Al Ta O O O O Ta Al O O O O Al Ta O O O O Ta Al O O O O Al Ta O O O O Ta Al O O O O Al Ta O O O O Ta Al O O", "substrate_atoms": 72, "positions_from_the_learned_potential_A": [[2.92, 6.29, 7.47], [2.92, 2.96, 7.47], [3.15, 9.25, 7.6], [2.37, 4.63, 8.44], [2.41, 1.56, 8.58], [2.41, 7.7, 8.58], [1.31, 9.25, 9.3], [1.27, 3.02, 9.42], [1.27, 6.24, 9.42], [3.68, 7.7, 10.06], [3.68, 1.56, 10.06], [3.7, 4.63, 10.02], [0.02, 0.0, 10.93], [4.64, 6.17, 10.91], [4.64, 3.08, 10.91], [0.89, 4.63, 11.78], [0.94, 1.59, 11.82], [0.94, 7.67, 11.82], [3.26, 6.21, 12.34], [3.26, 3.04, 12.33], [3.22, 0.0, 12.37], [2.33, 4.63, 13.25], [2.33, 1.55, 13.25], [2.33, 7.7, 13.25], [1.44, 0.0, 14.14], [1.4, 3.04, 14.17], [1.4, 6.21, 14.17], [3.73, 7.67, 14.65], [3.73, 1.59, 14.65], [3.76, 4.63, 14.69], [0.0, 0.0, 15.58], [0.0, 6.18, 15.58], [0.0, 3.08, 15.58], [0.89, 4.63, 16.46], [0.92, 1.59, 16.5], [0.92, 7.67, 16.5], [3.25, 6.21, 16.98], [3.25, 3.04, 16.98], [3.21, 0.0, 17.01], [2.33, 4.63, 17.9], [2.33, 1.55, 17.9], [2.33, 7.7, 17.9], [1.44, 0.0, 18.79], [1.4, 3.04, 18.82], [1.4, 6.21, 18.82], [3.73, 7.67, 19.3], [3.73, 1.59, 19.3], [3.76, 4.63, 19.34], [0.0, 0.0, 20.23], [0.0, 6.18, 20.23], [0.0, 3.08, 20.23], [0.91, 4.62, 21.08], [0.95, 1.58, 21.13], [0.97, 7.7, 21.09], [3.33, 6.24, 21.71], [3.28, 3.02, 21.71], [3.26, 0.05, 21.77], [2.3, 4.59, 22.51], [2.25, 1.57, 22.64], [2.33, 7.75, 22.54], [1.36, 9.22, 23.48], [1.21, 3.04, 23.41], [1.32, 6.2, 23.19], [3.6, 7.64, 24.14], [3.49, 1.63, 24.21], [3.52, 4.64, 24.15], [0.09, 9.16, 25.26], [0.1, 6.12, 24.65], [4.57, 3.12, 24.97], [1.04, 4.66, 25.47], [0.8, 1.68, 25.86], [1.1, 7.36, 25.67], [2.18, 8.25, 48.53], [0.08, 1.16, 48.53], [3.46, 7.02, 48.17], [1.13, 0.08, 47.36], [4.35, 8.0, 47.0], [2.56, 1.42, 47.0], [1.97, 8.32, 45.63], [0.29, 1.1, 45.63], [3.45, 7.02, 45.31], [1.13, 0.08, 44.28], [4.27, 8.25, 44.13], [2.64, 1.16, 44.13], [0.32, 1.15, 42.86], [1.94, 8.26, 42.87], [3.45, 0.08, 42.77], [1.13, 7.02, 41.64], [2.66, 1.11, 41.4], [4.25, 8.3, 41.4], [0.34, 1.36, 40.01], [1.92, 8.05, 40.01], [3.45, 0.08, 39.78], [1.13, 7.02, 38.64], [2.66, 1.31, 38.54], [4.25, 8.1, 38.54], [1.92, 8.1, 37.27], [0.34, 1.31, 37.27], [3.46, 7.02, 37.17], [1.13, 0.08, 36.03], [4.25, 8.05, 35.8], [2.66, 1.37, 35.8], [1.92, 8.3, 34.41], [0.33, 1.12, 34.41], [3.46, 7.02, 34.17], [1.13, 0.08, 33.04], [4.26, 8.26, 32.94], [2.65, 1.16, 32.94], [0.32, 1.17, 31.68], [1.93, 8.24, 31.66], [3.45, 0.08, 31.57], [1.13, 7.01, 30.44], [2.65, 1.14, 30.26], [4.27, 8.28, 30.24], [0.29, 1.42, 28.88], [1.98, 8.01, 28.81], [3.45, 0.09, 28.6], [1.16, 7.1, 27.48], [2.56, 1.17, 27.43], [4.45, 8.44, 27.3], [2.18, 3.63, 48.53], [0.08, 5.79, 48.53], [3.46, 2.39, 48.17], [1.13, 4.7, 47.36], [4.35, 3.37, 47.0], [2.56, 6.04, 47.0], [1.97, 3.69, 45.63], [0.29, 5.73, 45.63], [3.45, 2.39, 45.31], [1.13, 4.71, 44.28], [4.27, 3.63, 44.13], [2.64, 5.79, 44.13], [0.32, 5.78, 42.86], [1.94, 3.63, 42.87], [3.45, 4.71, 42.77], [1.13, 2.39, 41.64], [2.66, 5.74, 41.4], [4.25, 3.67, 41.4], [0.34, 5.99, 40.01], [1.92, 3.42, 40.01], [3.45, 4.71, 39.78], [1.13, 2.39, 38.64], [2.66, 5.94, 38.54], [4.25, 3.48, 38.54], [1.92, 3.47, 37.27], [0.34, 5.94, 37.27], [3.46, 2.39, 37.17], [1.13, 4.71, 36.03], [4.25, 3.43, 35.8], [2.66, 5.99, 35.8], [1.92, 3.67, 34.41], [0.33, 5.74, 34.41], [3.46, 2.39, 34.17], [1.13, 4.71, 33.04], [4.26, 3.64, 32.94], [2.65, 5.78, 32.94], [0.32, 5.78, 31.65], [1.93, 3.65, 31.67], [3.45, 4.71, 31.52], [1.12, 2.4, 30.47], [2.64, 5.71, 30.15], [4.26, 3.69, 30.17], [0.29, 6.05, 28.69], [1.91, 3.41, 28.71], [3.43, 4.71, 28.47], [1.12, 2.26, 27.54], [2.58, 5.87, 27.34], [4.22, 3.49, 27.12]], "relaxed_positions_A": [[2.92, 6.29, 7.47], [2.92, 2.96, 7.47], [3.15, 9.25, 7.6], [2.37, 4.63, 8.44], [2.41, 1.56, 8.58], [2.41, 7.7, 8.58], [1.31, 9.25, 9.3], [1.27, 3.02, 9.42], [1.27, 6.24, 9.42], [3.68, 7.7, 10.06], [3.68, 1.56, 10.06], [3.7, 4.63, 10.02], [0.02, 0.0, 10.93], [4.64, 6.17, 10.91], [4.64, 3.08, 10.91], [0.89, 4.63, 11.78], [0.94, 1.59, 11.82], [0.94, 7.67, 11.82], [3.26, 6.21, 12.34], [3.26, 3.04, 12.33], [3.22, 0.0, 12.37], [2.33, 4.63, 13.25], [2.33, 1.55, 13.25], [2.33, 7.7, 13.25], [1.44, 0.0, 14.14], [1.4, 3.04, 14.17], [1.4, 6.21, 14.17], [3.73, 7.67, 14.65], [3.73, 1.59, 14.65], [3.76, 4.63, 14.69], [0.0, 0.0, 15.58], [0.0, 6.18, 15.58], [0.0, 3.08, 15.58], [0.89, 4.63, 16.46], [0.92, 1.59, 16.5], [0.92, 7.67, 16.5], [3.25, 6.21, 16.98], [3.25, 3.04, 16.98], [3.21, 0.0, 17.01], [2.33, 4.63, 17.9], [2.33, 1.55, 17.9], [2.33, 7.7, 17.9], [1.44, 0.0, 18.79], [1.4, 3.04, 18.82], [1.4, 6.21, 18.82], [3.73, 7.67, 19.3], [3.73, 1.59, 19.3], [3.76, 4.63, 19.34], [0.0, 0.0, 20.23], [0.0, 6.18, 20.23], [0.0, 3.08, 20.23], [0.91, 4.62, 21.07], [0.95, 1.58, 21.12], [0.98, 7.7, 21.08], [3.33, 6.24, 21.69], [3.27, 3.02, 21.69], [3.25, 0.04, 21.76], [2.3, 4.59, 22.51], [2.25, 1.57, 22.63], [2.33, 7.75, 22.53], [1.36, 9.22, 23.47], [1.21, 3.03, 23.39], [1.31, 6.2, 23.17], [3.61, 7.63, 24.11], [3.49, 1.64, 24.19], [3.54, 4.64, 24.13], [0.09, 9.15, 25.25], [0.1, 6.12, 24.64], [4.58, 3.12, 24.96], [1.06, 4.65, 25.44], [0.8, 1.68, 25.84], [1.11, 7.35, 25.65], [2.18, 8.25, 48.51], [0.08, 1.16, 48.51], [3.46, 7.02, 48.15], [1.13, 0.08, 47.34], [4.35, 8.0, 46.98], [2.56, 1.42, 46.98], [1.97, 8.32, 45.61], [0.29, 1.1, 45.61], [3.46, 7.02, 45.3], [1.13, 0.08, 44.26], [4.27, 8.26, 44.11], [2.64, 1.16, 44.11], [0.32, 1.16, 42.85], [1.94, 8.26, 42.85], [3.46, 0.08, 42.75], [1.13, 7.02, 41.62], [2.66, 1.11, 41.38], [4.25, 8.3, 41.38], [0.34, 1.37, 39.99], [1.92, 8.05, 39.99], [3.45, 0.08, 39.76], [1.13, 7.02, 38.62], [2.66, 1.31, 38.52], [4.25, 8.1, 38.52], [1.92, 8.1, 37.25], [0.34, 1.31, 37.25], [3.46, 7.02, 37.15], [1.13, 0.08, 36.02], [4.25, 8.05, 35.78], [2.66, 1.37, 35.78], [1.92, 8.3, 34.39], [0.34, 1.12, 34.39], [3.46, 7.02, 34.15], [1.13, 0.08, 33.02], [4.26, 8.26, 32.93], [2.65, 1.16, 32.93], [0.32, 1.16, 31.66], [1.94, 8.24, 31.64], [3.45, 0.08, 31.56], [1.13, 7.02, 30.42], [2.65, 1.14, 30.23], [4.26, 8.28, 30.22], [0.29, 1.42, 28.86], [1.98, 8.01, 28.79], [3.45, 0.09, 28.58], [1.17, 7.1, 27.46], [2.56, 1.17, 27.41], [4.45, 8.43, 27.28], [2.18, 3.63, 48.51], [0.08, 5.79, 48.51], [3.46, 2.39, 48.15], [1.13, 4.7, 47.34], [4.35, 3.37, 46.98], [2.56, 6.04, 46.98], [1.97, 3.69, 45.61], [0.29, 5.73, 45.61], [3.46, 2.39, 45.3], [1.13, 4.71, 44.26], [4.27, 3.63, 44.11], [2.64, 5.79, 44.11], [0.32, 5.78, 42.85], [1.94, 3.63, 42.85], [3.46, 4.71, 42.75], [1.13, 2.39, 41.62], [2.66, 5.74, 41.38], [4.25, 3.67, 41.38], [0.34, 5.99, 39.99], [1.92, 3.42, 39.99], [3.45, 4.71, 39.76], [1.13, 2.39, 38.62], [2.66, 5.94, 38.52], [4.25, 3.48, 38.52], [1.92, 3.47, 37.25], [0.34, 5.94, 37.25], [3.46, 2.39, 37.15], [1.13, 4.71, 36.02], [4.25, 3.43, 35.78], [2.66, 5.99, 35.78], [1.92, 3.67, 34.39], [0.34, 5.74, 34.39], [3.46, 2.39, 34.15], [1.13, 4.71, 33.02], [4.26, 3.64, 32.93], [2.65, 5.78, 32.93], [0.32, 5.78, 31.63], [1.94, 3.65, 31.65], [3.45, 4.71, 31.51], [1.12, 2.4, 30.45], [2.64, 5.71, 30.13], [4.26, 3.69, 30.15], [0.29, 6.04, 28.68], [1.91, 3.4, 28.7], [3.43, 4.71, 28.45], [1.12, 2.25, 27.53], [2.58, 5.88, 27.32], [4.23, 3.49, 27.09]], "largest_force_eV_per_A": 0.012}, "run_times": ["structure search with the learned potential PET-MAD and D3 (168 atoms): 657 s on 16 vCPUs (AMD EPYC).", "r²SCAN+rVV10 potentials and edges of a bulk crystal in our DFT code, 2 runs (18 to 24 atoms): 7 s each on 16 vCPUs (AMD EPYC).", "HSE06 band edges of a bulk crystal in our DFT code (18 atoms): 8 s on 16 vCPUs (AMD EPYC).", "HSE06 band edges of a bulk crystal in our DFT code (24 atoms): 12 s on 60 vCPUs (AMD EPYC).", "r²SCAN+rVV10 relaxation of a slab in our DFT code, 3 runs (72 to 168 atoms): 63 to 323 s each on 16 vCPUs (AMD EPYC).", "r²SCAN+rVV10 single point of a slab in our DFT code, 3 runs (72 to 168 atoms): 30 to 178 s each on 16 vCPUs (AMD EPYC)."]}